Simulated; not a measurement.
{"series": "Paramagnetic pairs with F on a site of O in zircon, ZrSiO₄, at the charge -1", "what_changes": "its partner (a small v is a vacancy)", "about": "These values are gathered from the members' own records, and the series may have further members that aren't given here. A pair of members is compared in the methods that have both. The methods disagree on it if two put it in opposite orders, each by more than any stated margin, and it's otherwise too close to tell if one is within that margin. Signs are counted likewise. A percentage is null where the mean size is within the margin. Agreement between methods doesn't show that they're right.", "quantities": [{"quantity": "the principal hyperfine coupling of ¹⁷O, for the shell and along the axis where it's largest in HSE06, in MHz", "methods_and_checks": ["These are calculated by DFT in VASP, in HSE06, a dielectric-dependent PBE0, r²SCAN and PBEsol, all at HSE06's static structure, with no spin–orbit coupling. Even in the hybrids, a small isotropic part can be off by tens of per cent or more for that reason, as each record's tests on radicals show. Each cell has one k-point. For the same spin density a coupling goes as 1/S. Against measured couplings, HSE06's median error in size was 7% for nuclei other than transition-metal guests' own, which passed our check, and 39% for those, which missed it: d³ and d⁵ ions were too small, and the d⁷ and d⁸ ions of Co, Ni and Cu too large."], "members": [{"member": "Al_Si, S = 1/2", "note": "a small coupling of Zr is rough; the PAW file's error in its metal's a is large", "HSE06": 9.18, "DD-PBE0": 8.96, "r²SCAN": 4.16, "PBEsol": 7.3}, {"member": "H_i, S = 1/2", "note": "a small coupling of Zr is rough; the PAW file's error in its metal's a is large", "HSE06": -6.94, "DD-PBE0": -6.72, "r²SCAN": -7.85, "PBEsol": -7.15}, {"member": "La_Zr, S = 1/2", "note": "a small coupling of Zr is rough; the PAW file's error in its metal's a is large; never the lowest charge", "HSE06": 9.25, "DD-PBE0": 9.04, "r²SCAN": 4.44}, {"member": "N_O, S = 1/2", "note": "a small coupling of Zr is rough; the PAW file's error in its metal's a is large; never the lowest charge", "HSE06": 9.24, "DD-PBE0": 9.02, "r²SCAN": 4.31, "PBEsol": 7.39}, {"member": "P_Si, S = 1/2", "note": "a small coupling of Zr is rough; the PAW file's error in its metal's a is large; never the lowest charge", "HSE06": -26.3, "DD-PBE0": -26.2, "r²SCAN": -30.9, "PBEsol": -31.4}, {"member": "Y_Zr, S = 1/2", "note": "a small coupling of Zr is rough; the PAW file's error in its metal's a is large; never the lowest charge", "HSE06": 9.14, "DD-PBE0": 8.92, "r²SCAN": 4.37, "PBEsol": 7.58}], "agreement": {"margin": 1.0, "all methods": {"on_each_member's_sign": {"agree": 6, "disagree": 0}, "on_each_pair's_order": {"agree": 9, "disagree": 0, "too_close_to_tell": 6}}, "DD-PBE0 against HSE06": {"on_each_member's_sign": {"agree": 6, "disagree": 0}, "on_each_pair's_order": {"agree": 9, "disagree": 0, "too_close_to_tell": 6}, "mean_difference": -0.0917, "mean_absolute_difference_as_percent_of_the_mean_size": 1.7, "mean_absolute_difference_in_changes_between_members_as_percent_of_their_mean_size": 1.4}, "r²SCAN against HSE06": {"on_each_member's_sign": {"agree": 6, "disagree": 0}, "on_each_pair's_order": {"agree": 9, "disagree": 0, "too_close_to_tell": 6}, "mean_difference": -4.17, "mean_absolute_difference_as_percent_of_the_mean_size": 35.7, "mean_absolute_difference_in_changes_between_members_as_percent_of_their_mean_size": 9.5}, "PBEsol against HSE06": {"on_each_member's_sign": {"agree": 5, "disagree": 0}, "on_each_pair's_order": {"agree": 7, "disagree": 0, "too_close_to_tell": 3}, "mean_difference": -2.12, "mean_absolute_difference_as_percent_of_the_mean_size": 17.4, "mean_absolute_difference_in_changes_between_members_as_percent_of_their_mean_size": 11.6}}}, {"quantity": "the principal hyperfine coupling of ²⁹Si, for the shell and along the axis where it's largest in HSE06, in MHz", "methods_and_checks": ["These are calculated by DFT in VASP, in HSE06, a dielectric-dependent PBE0, r²SCAN and PBEsol, all at HSE06's static structure, with no spin–orbit coupling. Even in the hybrids, a small isotropic part can be off by tens of per cent or more for that reason, as each record's tests on radicals show. Each cell has one k-point. For the same spin density a coupling goes as 1/S. Against measured couplings, HSE06's median error in size was 7% for nuclei other than transition-metal guests' own, which passed our check, and 39% for those, which missed it: d³ and d⁵ ions were too small, and the d⁷ and d⁸ ions of Co, Ni and Cu too large."], "members": [{"member": "Al_Si, S = 1/2", "note": "a small coupling of Zr is rough; the PAW file's error in its metal's a is large", "HSE06": -1.34, "DD-PBE0": -1.27, "r²SCAN": -2.25, "PBEsol": -1.94}, {"member": "H_i, S = 1/2", "note": "a small coupling of Zr is rough; the PAW file's error in its metal's a is large", "HSE06": -66.5, "DD-PBE0": -65.6, "r²SCAN": -77.9, "PBEsol": -80.0}, {"member": "La_Zr, S = 1/2", "note": "a small coupling of Zr is rough; the PAW file's error in its metal's a is large; never the lowest charge", "HSE06": -1.7, "DD-PBE0": -1.64, "r²SCAN": -2.64}, {"member": "N_O, S = 1/2", "note": "a small coupling of Zr is rough; the PAW file's error in its metal's a is large; never the lowest charge", "HSE06": -1.4, "DD-PBE0": -1.33, "r²SCAN": -2.4, "PBEsol": -2.09}, {"member": "P_Si, S = 1/2", "note": "a small coupling of Zr is rough; the PAW file's error in its metal's a is large; never the lowest charge", "HSE06": -11.3, "DD-PBE0": -11.3, "r²SCAN": -11.2, "PBEsol": -10.9}, {"member": "Y_Zr, S = 1/2", "note": "a small coupling of Zr is rough; the PAW file's error in its metal's a is large; never the lowest charge", "HSE06": -1.45, "DD-PBE0": -1.39, "r²SCAN": -2.43, "PBEsol": -2.2}], "agreement": {"margin": 1.0, "all methods": {"on_each_member's_sign": {"agree": 6, "disagree": 0}, "on_each_pair's_order": {"agree": 9, "disagree": 0, "too_close_to_tell": 6}}, "DD-PBE0 against HSE06": {"on_each_member's_sign": {"agree": 6, "disagree": 0}, "on_each_pair's_order": {"agree": 9, "disagree": 0, "too_close_to_tell": 6}, "mean_difference": 0.193, "mean_absolute_difference_as_percent_of_the_mean_size": 1.4, "mean_absolute_difference_in_changes_between_members_as_percent_of_their_mean_size": 1.3}, "r²SCAN against HSE06": {"on_each_member's_sign": {"agree": 6, "disagree": 0}, "on_each_pair's_order": {"agree": 9, "disagree": 0, "too_close_to_tell": 6}, "mean_difference": -2.52, "mean_absolute_difference_as_percent_of_the_mean_size": 18.3, "mean_absolute_difference_in_changes_between_members_as_percent_of_their_mean_size": 16.3}, "PBEsol against HSE06": {"on_each_member's_sign": {"agree": 5, "disagree": 0}, "on_each_pair's_order": {"agree": 7, "disagree": 0, "too_close_to_tell": 3}, "mean_difference": -3.03, "mean_absolute_difference_as_percent_of_the_mean_size": 19.4, "mean_absolute_difference_in_changes_between_members_as_percent_of_their_mean_size": 19.9}}}, {"quantity": "the principal hyperfine coupling of ⁹¹Zr, for the shell and along the axis where it's largest in HSE06, in MHz", "methods_and_checks": ["These are calculated by DFT in VASP, in HSE06, a dielectric-dependent PBE0, r²SCAN and PBEsol, all at HSE06's static structure, with no spin–orbit coupling. Even in the hybrids, a small isotropic part can be off by tens of per cent or more for that reason, as each record's tests on radicals show. Each cell has one k-point. For the same spin density a coupling goes as 1/S. Against measured couplings, HSE06's median error in size was 7% for nuclei other than transition-metal guests' own, which passed our check, and 39% for those, which missed it: d³ and d⁵ ions were too small, and the d⁷ and d⁸ ions of Co, Ni and Cu too large."], "members": [{"member": "Al_Si, S = 1/2", "note": "a small coupling of Zr is rough; the PAW file's error in its metal's a is large", "HSE06": 223.0, "DD-PBE0": 242.0, "r²SCAN": 215.0, "PBEsol": 135.0}, {"member": "H_i, S = 1/2", "note": "a small coupling of Zr is rough; the PAW file's error in its metal's a is large", "HSE06": 186.0, "DD-PBE0": 202.0, "r²SCAN": 175.0, "PBEsol": 108.0}, {"member": "La_Zr, S = 1/2", "note": "a small coupling of Zr is rough; the PAW file's error in its metal's a is large; never the lowest charge", "HSE06": 229.0, "DD-PBE0": 246.0, "r²SCAN": 226.0}, {"member": "N_O, S = 1/2", "note": "a small coupling of Zr is rough; the PAW file's error in its metal's a is large; never the lowest charge", "HSE06": 226.0, "DD-PBE0": 243.0, "r²SCAN": 220.0, "PBEsol": 134.0}, {"member": "P_Si, S = 1/2", "note": "a small coupling of Zr is rough; the PAW file's error in its metal's a is large; never the lowest charge", "HSE06": 86.5, "DD-PBE0": 98.8, "r²SCAN": 79.3, "PBEsol": 62.2}, {"member": "Y_Zr, S = 1/2", "note": "a small coupling of Zr is rough; the PAW file's error in its metal's a is large; never the lowest charge", "HSE06": 223.0, "DD-PBE0": 242.0, "r²SCAN": 224.0, "PBEsol": 141.0}], "agreement": {"margin": 1.0, "all methods": {"on_each_member's_sign": {"agree": 6, "disagree": 0}, "on_each_pair's_order": {"agree": 12, "disagree": 1, "too_close_to_tell": 2}}, "DD-PBE0 against HSE06": {"on_each_member's_sign": {"agree": 6, "disagree": 0}, "on_each_pair's_order": {"agree": 12, "disagree": 0, "too_close_to_tell": 3}, "mean_difference": 16.7, "mean_absolute_difference_as_percent_of_the_mean_size": 8.5, "mean_absolute_difference_in_changes_between_members_as_percent_of_their_mean_size": 5.1}, "r²SCAN against HSE06": {"on_each_member's_sign": {"agree": 6, "disagree": 0}, "on_each_pair's_order": {"agree": 13, "disagree": 1, "too_close_to_tell": 1}, "mean_difference": -5.7, "mean_absolute_difference_as_percent_of_the_mean_size": 3.1, "mean_absolute_difference_in_changes_between_members_as_percent_of_their_mean_size": 9.2}, "PBEsol against HSE06": {"on_each_member's_sign": {"agree": 5, "disagree": 0}, "on_each_pair's_order": {"agree": 7, "disagree": 1, "too_close_to_tell": 2}, "mean_difference": -72.9, "mean_absolute_difference_as_percent_of_the_mean_size": 38.6, "mean_absolute_difference_in_changes_between_members_as_percent_of_their_mean_size": 46.0}}}]}